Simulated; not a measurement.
{"material": "amorphous Ge₃₁Si₇S₆₂", "family": "chalcogenide glasses", "design": {"Ge": 31, "As": 0, "Sb": 0, "Si": 7, "Ga": 0, "chalcogens": {"S": 100}}, "nominal_atomic_percent": {"Ge": 31, "Si": 7, "S": 62.0}, "method": "One small cell of this glass, which a learned potential quenched from the melt. r²SCAN-D3 in the DFT code relaxed the atoms without spin, in a cell whose volume the potential had set, and HSE06 was run on the result. A gap lies between a cell's highest filled and lowest empty levels at Γ. The gap without tail states leaves about four orbitals per hundred atoms out of each band. The formation energy is from the elements' crystals, with no correction. The quench is many orders of magnitude faster than any real melt's, and the glass has no hydrogen or pores, so a deposited film may be denser or lighter. This composition may crystallise or unmix when it is really melted. In tests r²SCAN-D3 lowered the potential's resting cells by 20 to 75 meV/atom, so the potential's structures are approximate.", "check_against_measurements": "None of these values has been checked against measurements.", "atoms_in_the_cell": {"Ge": 25, "S": 50, "Si": 6}, "shows_crystalline_order": false, "formation_energy_ev_per_atom": -0.354, "r2scan_gap_ev": 1.367, "r2scan_gap_without_tail_states_ev": 2.202, "hse06_gap_ev": 1.892, "hse06_gap_without_tail_states_ev": 2.787, "relaxation": {"converged": true, "steps": 26, "energy_change_ev": -2.21, "largest_force_left_ev_per_angstrom": 0.05}, "structure_from_the_learned_potential": {"cubic_cell_side_angstrom": 13.01, "positions_angstrom": {"Ge": [[3.275, 8.843, 12.144], [4.641, 7.46, 9.365], [4.477, 11.086, 12.066], [9.36, 8.011, 3.853], [7.165, 11.881, 9.976], [4.02, 4.739, 7.581], [9.587, 1.859, 3.118], [6.549, 0.096, 3.501], [11.84, 3.006, 5.188], [7.162, 5.578, 8.263], [1.841, 10.732, 5.753], [9.516, 10.256, 4.978], [11.628, 12.443, 5.897], [9.44, 10.715, 8.524], [11.673, 10.815, 11.282], [11.068, 12.985, 12.712], [11.603, 4.927, 11.807], [7.611, 12.569, 0.283], [8.569, 6.086, 0.466], [7.656, 6.327, 4.626], [1.713, 7.925, 2.321], [0.841, 4.138, 6.978], [0.982, 1.166, 2.451], [11.373, 7.335, 1.687], [1.993, 7.421, 7.233]], "S": [[11.321, 11.697, 9.162], [7.392, 5.208, 10.462], [5.922, 7.441, 3.52], [2.685, 2.978, 7.415], [0.537, 4.395, 4.768], [4.675, 0.782, 4.532], [9.572, 11.966, 1.167], [9.863, 9.157, 7.016], [9.338, 5.336, 7.804], [3.699, 8.669, 1.36], [0.781, 4.647, 11.489], [3.125, 2.852, 0.381], [10.736, 6.682, 10.734], [3.323, 12.639, 0.267], [0.915, 1.292, 11.299], [3.504, 6.299, 6.05], [11.442, 7.1, 3.884], [0.528, 6.003, 8.163], [7.914, 12.241, 7.901], [12.748, 2.743, 1.257], [1.03, 10.993, 11.076], [11.977, 1.065, 3.996], [4.365, 4.302, 3.299], [7.797, 4.964, 2.508], [13.002, 12.309, 1.102], [6.316, 7.599, 7.865], [5.969, 10.932, 3.559], [8.388, 0.533, 4.662], [0.831, 8.748, 5.855], [10.395, 3.394, 10.716], [6.413, 10.705, 0.189], [1.553, 5.657, 1.599], [12.132, 2.774, 7.386], [7.915, 0.524, 11.293], [11.642, 10.769, 4.323], [2.334, 11.269, 3.624], [3.87, 5.391, 9.696], [12.97, 8.429, 0.696], [3.965, 10.824, 6.445], [6.076, 3.998, 7.145], [6.564, 1.117, 1.51], [2.875, 8.729, 8.822], [0.794, 12.371, 6.763], [5.384, 8.134, 11.31], [9.844, 3.676, 4.627], [9.268, 8.244, 1.499], [8.308, 9.985, 10.328], [4.948, 11.867, 9.988], [10.882, 5.174, 0.968], [5.031, 5.671, 0.446]], "Si": [[4.238, 11.709, 4.533], [9.459, 5.155, 9.925], [3.393, 4.697, 1.433], [1.097, 2.908, 12.689], [5.761, 5.652, 2.427], [1.374, 12.527, 12.464]]}}, "structure_relaxed_by_dft": {"cubic_cell_side_angstrom": 13.01, "positions_angstrom": {"Ge": [[3.012, 9.136, 11.792], [4.554, 7.271, 9.408], [4.304, 11.403, 11.682], [9.201, 8.22, 3.582], [7.156, 12.452, 9.974], [3.863, 4.307, 7.803], [10.467, 1.026, 3.037], [7.054, 12.749, 3.602], [11.98, 2.741, 5.1], [6.962, 5.169, 8.325], [2.384, 10.344, 5.862], [9.708, 10.397, 4.773], [12.152, 12.1, 6.693], [9.073, 10.932, 8.337], [11.492, 11.99, 10.582], [10.825, 0.559, 0.459], [11.411, 5.138, 11.787], [7.665, 12.532, 0.234], [8.304, 6.011, 0.591], [7.729, 6.523, 4.81], [1.387, 8.483, 2.021], [0.704, 3.952, 7.066], [1.214, 1.171, 2.399], [11.196, 7.497, 1.394], [2.001, 7.106, 7.116]], "S": [[11.267, 10.581, 8.743], [7.251, 4.857, 10.517], [5.685, 7.342, 4.094], [2.372, 2.677, 7.811], [0.648, 4.142, 4.831], [5.497, 0.404, 5.01], [9.609, 11.566, 0.735], [8.48, 9.74, 6.562], [9.119, 5.003, 7.795], [3.269, 9.262, 1.031], [0.58, 5.136, 11.757], [3.137, 3.437, 0.072], [10.379, 6.711, 10.627], [3.139, 12.986, 12.972], [0.62, 1.777, 11.342], [3.412, 5.716, 6.148], [11.335, 7.399, 3.584], [0.326, 5.919, 8.025], [8.358, 0.03, 8.156], [12.954, 2.976, 1.553], [0.688, 11.488, 10.776], [12.523, 0.724, 4.174], [4.37, 4.105, 3.224], [7.754, 5.108, 2.777], [12.961, 12.501, 1.039], [6.223, 7.211, 7.892], [6.334, 10.677, 3.369], [9.141, 12.69, 4.568], [1.397, 8.383, 5.408], [10.431, 3.406, 10.811], [6.166, 10.959, 12.981], [1.642, 6.042, 2.099], [11.911, 2.642, 7.316], [7.874, 0.892, 11.52], [11.863, 10.398, 5.141], [2.808, 11.323, 3.876], [3.845, 5.188, 9.833], [12.618, 8.448, 0.144], [4.549, 10.254, 6.449], [5.885, 3.506, 7.315], [7.223, 1.074, 1.857], [2.796, 8.452, 8.665], [1.36, 11.728, 7.226], [5.179, 8.229, 11.226], [10.05, 3.017, 4.084], [8.999, 8.273, 1.236], [7.976, 10.364, 10.169], [4.977, 12.531, 9.772], [10.681, 5.28, 0.937], [5.01, 6.196, 0.815]], "Si": [[4.778, 11.402, 4.685], [9.289, 4.982, 9.919], [3.346, 5.014, 1.537], [1.044, 3.312, 12.794], [5.658, 5.722, 2.761], [1.172, 12.935, 12.273]]}}, "run_times": ["a learned potential's quench at 0.5 K/ps in LAMMPS, 4 melts to a run, 4 runs (400 atoms): 4,665 to 4,936 s each on 4 vCPUs (AMD EPYC, Intel Xeon).", "a learned potential's quench of 6 small cells in LAMMPS (81 atoms): 266 s on 4 vCPUs (Intel Xeon).", "r²SCAN-D3 relaxation, 6 runs (80 to 81 atoms): 86 to 373 s each on 16 vCPUs (AMD EPYC, Intel Xeon).", "r²SCAN-D3 single point, 6 runs (80 to 81 atoms): 7 to 14 s each on 16 vCPUs (AMD EPYC).", "HSE06 single point, 6 runs (80 to 81 atoms): 17 to 62 s each on 16 vCPUs (AMD EPYC, Intel Xeon)."]}